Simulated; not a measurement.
{"series": "Paramagnetic pairs with Mg on a site of In in bixbyite In₂O₃, at the charge 0", "what_changes": "its partner (a small v is a vacancy)", "about": "These values are gathered from the members' own records, and the series may have further members that aren't given here. A pair of members is compared in the methods that have both. The methods disagree on it if two put it in opposite orders, each by more than any stated margin, and it's otherwise too close to tell if one is within that margin. Signs are counted likewise. A percentage is null where the mean size is within the margin. Agreement between methods doesn't show that they're right.", "quantities": [{"quantity": "the principal hyperfine coupling of ¹¹⁵In, for the shell and along the axis where it's largest in HSE06, in MHz", "methods_and_checks": ["These are calculated by DFT in VASP, in HSE06, a dielectric-dependent PBE0, r²SCAN and PBEsol, all at HSE06's static structure, with no spin–orbit coupling. Even in the hybrids, a small isotropic part can be off by tens of per cent or more for that reason, as each record's tests on radicals show. Each cell has one k-point. For the same spin density a coupling goes as 1/S. Against measured couplings, HSE06's median error in size was 7% for nuclei other than transition-metal guests' own, which passed our check, and 39% for those, which missed it: d³ and d⁵ ions were too small, and the d⁷ and d⁸ ions of Co, Ni and Cu too large."], "members": [{"member": "Al_In, S = 1/2", "note": "on site 1 of In's 2 kinds (6 O at a mean 2.18 Å in the crystal) and site 2 of In's 2 kinds (6 O at a mean 2.19 Å in the crystal); perhaps not the lowest state", "HSE06": -109.0, "DD-PBE0": -108.0, "r²SCAN": -114.0, "PBEsol": -98.3}, {"member": "Ga_In, S = 1/2", "note": "on site 1 of In's 2 kinds (6 O at a mean 2.18 Å in the crystal) and site 2 of In's 2 kinds (6 O at a mean 2.19 Å in the crystal); perhaps not the lowest state", "HSE06": -199.0, "DD-PBE0": -195.0, "r²SCAN": -190.0, "PBEsol": -121.0}, {"member": "v_In, S = 1", "note": "on site 1 of In's 2 kinds (6 O at a mean 2.18 Å in the crystal) and site 2 of In's 2 kinds (6 O at a mean 2.19 Å in the crystal)", "HSE06": -10.3, "DD-PBE0": -10.2, "r²SCAN": -10.8, "PBEsol": -6.47}], "agreement": {"margin": 1.0, "all methods": {"on_each_member's_sign": {"agree": 3, "disagree": 0}, "on_each_pair's_order": {"agree": 3, "disagree": 0}}, "DD-PBE0 against HSE06": {"on_each_member's_sign": {"agree": 3, "disagree": 0}, "on_each_pair's_order": {"agree": 3, "disagree": 0}, "mean_difference": 1.7, "mean_absolute_difference_as_percent_of_the_mean_size": 1.6, "mean_absolute_difference_in_changes_between_members_as_percent_of_their_mean_size": 2.1}, "r²SCAN against HSE06": {"on_each_member's_sign": {"agree": 3, "disagree": 0}, "on_each_pair's_order": {"agree": 3, "disagree": 0}, "mean_difference": 1.17, "mean_absolute_difference_as_percent_of_the_mean_size": 4.6, "mean_absolute_difference_in_changes_between_members_as_percent_of_their_mean_size": 7.4}, "PBEsol against HSE06": {"on_each_member's_sign": {"agree": 3, "disagree": 0}, "on_each_pair's_order": {"agree": 3, "disagree": 0}, "mean_difference": 30.8, "mean_absolute_difference_as_percent_of_the_mean_size": 29.1, "mean_absolute_difference_in_changes_between_members_as_percent_of_their_mean_size": 39.3}}}, {"quantity": "the principal hyperfine coupling of ¹⁷O, for the shell and along the axis where it's largest in HSE06, in MHz", "methods_and_checks": ["These are calculated by DFT in VASP, in HSE06, a dielectric-dependent PBE0, r²SCAN and PBEsol, all at HSE06's static structure, with no spin–orbit coupling. Even in the hybrids, a small isotropic part can be off by tens of per cent or more for that reason, as each record's tests on radicals show. Each cell has one k-point. For the same spin density a coupling goes as 1/S. Against measured couplings, HSE06's median error in size was 7% for nuclei other than transition-metal guests' own, which passed our check, and 39% for those, which missed it: d³ and d⁵ ions were too small, and the d⁷ and d⁸ ions of Co, Ni and Cu too large."], "members": [{"member": "Al_In, S = 1/2", "note": "on site 1 of In's 2 kinds (6 O at a mean 2.18 Å in the crystal) and site 2 of In's 2 kinds (6 O at a mean 2.19 Å in the crystal); perhaps not the lowest state", "HSE06": -280.0, "DD-PBE0": -275.0, "r²SCAN": -287.0, "PBEsol": -183.0}, {"member": "Ga_In, S = 1/2", "note": "on site 1 of In's 2 kinds (6 O at a mean 2.18 Å in the crystal) and site 2 of In's 2 kinds (6 O at a mean 2.19 Å in the crystal); perhaps not the lowest state", "HSE06": -279.0, "DD-PBE0": -275.0, "r²SCAN": -291.0, "PBEsol": -190.0}, {"member": "v_In, S = 1", "note": "on site 1 of In's 2 kinds (6 O at a mean 2.18 Å in the crystal) and site 2 of In's 2 kinds (6 O at a mean 2.19 Å in the crystal)", "HSE06": -87.7, "DD-PBE0": -85.3, "PBEsol": -61.9}]}]}